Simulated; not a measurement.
{"material": "Fddd TiGe₂(001) on P6₃/mmc Zr₂N₂S(0001)", "family": "metals on semiconductors and insulators", "design": {"substrate": "Zr2N2S", "film": "TiGe2", "fit": 1}, "method": "One abrupt interface between two stoichiometric slabs in vacuum, at 0 K, with the film strained to the substrate. Indices are on the axes of each space group's standard setting. Each crystal was relaxed beforehand in r²SCAN+rVV10 in VASP. The learned potential PET-MAD ranked its faces and endings, and with D3 chose the arrangement, and but for magnetic metals and some other magnets set the film's thinning and inner displacements and each slab's far face, which DFT holds as they are. r²SCAN+rVV10 in our DFT code (PAW, 480 eV, dipole correction) relaxed up to 6 Å on each side of the interface, and the same atoms of each slab alone, for up to three pairs of endings. The values are those of the pair with the highest work of separation less the cost of its two cuts, which is the potential's less what the bare slabs gain in DFT. Band edges are those of the unstrained bulk crystals in HSE06, plus any spin–orbit shift from r²SCAN in VASP, lined up by the atoms' potentials in each slab's middle, and followed to the interface along any field there.", "check_against_measurements": {"summary": "The barriers were compared with published measurements on 249 pairs, whatever face was measured and with a pair's two barriers related by its measured gap, and were 0.45 eV off for electrons and 0.53 for holes (root mean square), with the largest misses on wide gaps. Their differences between two substrates under one metal beat predicting none, though for electrons only narrowly without the gaps of over 5 eV, but those between two metals on one substrate didn't: they were 0.44 eV off against 0.38, though 70% of those measured at 0.2 eV or more had the right sign. The works were compared with those of 62 pairs, mostly from liquid drops on ceramics or glass and then raised by 28% (the median by which the solid metals' calculated surface energies exceed their liquids' measured surface tensions), and were 0.76 J/m² too high on average, most of all on nitrides, SiC and diamond, and their differences were worse than predicting none (1.04 against 0.54 J/m²). The dipole is unchecked. Where two metals' barriers were calculated to differ by 0.65 eV or more, the measured difference was typically a third of that, so a ranking of metals is the calculation's, and may not hold in real contacts. The 25 electron barriers that were calculated at 0.6 eV or less, with 1.5 eV or more for holes, were 0.5 eV too low on average. About a fifth of the library was added after this comparison: most of its magnets, ordered alloys and semimetals, every crystal of over 24 atoms, and those with Pr, Nd or a noble gas. Eleven electron barriers with those metals, seven of them Cr's, were then 0.77 eV off, or 0.43 without Cr on BN, which was 2.2 eV too low. Three more were stopped unfinished.", "properties": {"electron barrier": {"bar": "missed, with an error in a change of substrate of 0.63 eV, against a bar of 0.40 and 1.31 for predicting no change", "least_change_taken_as_resolved": "0.65 eV"}, "hole barrier": {"bar": "missed, with an error in a change of substrate of 0.80 eV, against a bar of 0.40 and 1.71 for predicting no change", "least_change_taken_as_resolved": "0.8 eV"}}, "failed": {"a barrier's change between two metals on one substrate": "an error of 0.44 eV, against a bar of 0.40 and 0.38 for predicting no change", "work of separation": "an error in a change of 1.04 J/m², against a bar of 0.45 and 0.54 for predicting no change"}}, "known_limit": "Against measurements of liquid metals on crystals with a gap, this method's works of separation did worse than predicting no change. They are those of ideal, clean faces, and can be many times the measured ones, above all on diamond, SiC and nitrides.", "warnings": ["Nothing tests how far the two crystals would react in time, or whether this interface could be grown. Other faces, endings or oxygen contents can give very different values."], "caution": "Some of these results are doubtful; see the notes after them.", "substrate": {"formula": "Zr2N2S", "space_group": "P6_3/mmc", "lattice_lengths_A": [3.612, 3.612, 12.842], "face": "(0001)", "cells_in_the_ending": 1, "outer_planes_before_relaxing": "N, Zr at 0.4 Å, S at 2.3 Å", "on_the_relaxed_bare_face": "each element's outermost atom lies at a depth of 0.0 Å for N, 0.5 Å for Zr and 2.4 Å for S", "hse06_gap_eV": 1.43, "r2scan_rvv10_gap_without_spin_orbit_coupling_eV": 0.88, "spin_orbit_coupling_included": true, "bare_ionisation_energy_eV": 5.73, "bare_electron_affinity_eV": 4.3}, "film": {"formula": "TiGe2", "space_group": "Fddd", "lattice_lengths_A": [5.016, 8.589, 8.74], "face": "(001)", "cells_in_the_ending": 1, "outer_planes_before_relaxing": "TiGe₂, TiGe₂ at 2.2 Å", "on_the_relaxed_bare_face": "each element's outermost atom lies at a depth of 0.0 Å for Ge and 0.2 Å for Ti", "note": "The lattice lengths are the unstrained crystal's, and the bare levels the strained film's.", "bare_work_function_eV": 4.06}, "fit": "4 cells of TiGe₂(001) on 7 of Zr₂N₂S(0001), with [100] along [5-4-10], in 79.1 Å² and 212 atoms; the film is strained by −3.6% and −4.7% in the plane and +2.9% along its normal", "values": {"electron_barrier_eV": -0.05, "hole_barrier_eV": 1.48, "work_of_separation_J_per_m2": 1.42, "shortest_distance_across_A": 1.95, "interface_dipole_eV": -0.2}, "standard_errors": {"electron_barrier_eV": 0.2, "hole_barrier_eV": 0.2, "interface_dipole_eV": 0.2}, "definitions": {"electron_barrier_eV": "The substrate's conduction edge less the Fermi level.", "hole_barrier_eV": "The Fermi level less the substrate's valence edge.", "work_of_separation_J_per_m2": "The energy to part the interface into two relaxed slabs, with the film still strained.", "shortest_distance_across_A": "The shortest distance between an atom of the substrate and one of the film.", "interface_dipole_eV": "How far joining raises the film's levels against the substrate's, from where a common vacuum level puts them.", "standard_errors": "Rough allowances for tied endings, a field in a slab, charge in r²SCAN's bands or a semimetal's gap on the k-mesh. They aren't statistical, and leave out the method's own error."}, "search": ["the learned potential PET-MAD, with D3's dispersion, relaxed 32 placings, and has a work of separation of 1.65 J/m² for this one", "Zr₂N₂S ends, before relaxing and in one cell of its face, in N, Zr at 0.4 Å, S at 2.3 Å", "TiGe₂ ends, before relaxing and in one cell of its face, in TiGe₂, TiGe₂ at 2.2 Å"], "other_endings": [], "bonding": "shortest distance across 1.95 Å (Ge–N, the film's atom first); contacts within 1.17 times their covalent radii and 0.7 Å of both atoms' shortest: Ge–N 2.5 per nm² at 1.95–2.10 Å, Ti–N 6.3 per nm² at 1.99–2.54 Å, Ge–Zr 8.9 per nm² at 2.80–3.25 Å", "structure": {"cell_A": [[-1.806, 9.384, 0.0], [-7.223, -6.256, 0.0], [0.0, 0.0, 50.4]], "symbols": "N Zr S Zr N N Zr S Zr N N Zr S Zr N N Zr S Zr N N Zr S Zr N N Zr S Zr N N Zr S Zr N N Zr S Zr N N Zr S Zr N N Zr S Zr N N Zr S Zr N N Zr S Zr N N Zr S Zr N N Zr S Zr N N Zr S Zr N N Zr S Zr N N Zr S Zr N N Zr S Zr N N Zr S Zr N N Zr S Zr N N Zr S Zr N N Zr S Zr N N Zr S Zr N N Zr S Zr N N Zr S Zr N N Zr S Zr N N Zr S Zr N N Zr S Zr N Ti Ge Ge Ti Ge Ge Ti Ge Ge Ti Ge Ge Ti Ge Ge Ti Ge Ge Ti Ge Ge Ti Ge Ge Ti Ge Ge Ti Ge Ge Ti Ge Ge Ti Ge Ge Ti Ge Ge Ti Ge Ge Ti Ge Ge Ti Ge Ge Ti Ge Ge Ti Ge Ge Ti Ge Ge Ti Ge Ge Ti Ge Ge Ti Ge Ge Ti Ge Ge Ti Ge Ge", "substrate_atoms": 140, "positions_from_the_learned_potential_A": [[-3.61, -2.08, 6.5], [-5.42, -1.04, 7.04], [-5.42, -3.13, 8.91], [-5.42, -1.04, 10.81], [-3.61, -2.09, 11.24], [-5.42, -1.04, 12.99], [-3.61, -2.09, 13.43], [-5.42, -3.13, 15.33], [-3.61, -2.09, 17.22], [-5.42, -1.04, 17.67], [-3.61, -2.09, 19.41], [-5.42, -1.04, 19.85], [-5.42, -3.13, 21.75], [-5.42, -1.04, 23.64], [-3.61, -2.09, 24.09], [-5.4, -1.04, 25.83], [-3.62, -2.09, 26.25], [-5.4, -3.07, 28.16], [-3.67, -2.02, 30.26], [-5.46, -0.75, 30.62], [-5.42, 1.05, 6.5], [-7.22, 2.09, 7.04], [-7.22, 0.0, 8.91], [-7.23, 2.09, 10.81], [-5.42, 1.04, 11.24], [-7.22, 2.09, 12.99], [-5.42, 1.04, 13.43], [-7.22, -0.0, 15.33], [-5.42, 1.04, 17.22], [-7.22, 2.09, 17.67], [-5.42, 1.04, 19.41], [-7.22, 2.09, 19.85], [-7.22, -0.0, 21.75], [-7.22, 2.09, 23.64], [-5.42, 1.04, 24.09], [-7.21, 2.09, 25.83], [-5.42, 1.04, 26.23], [-7.2, -0.03, 28.14], [-5.3, 1.23, 29.97], [-7.26, 2.07, 30.33], [-1.8, 1.05, 6.5], [-3.61, 2.09, 7.04], [-3.61, 0.0, 8.91], [-3.61, 2.09, 10.81], [-1.81, 1.04, 11.24], [-3.61, 2.09, 12.99], [-1.81, 1.04, 13.43], [-3.61, -0.0, 15.33], [-1.81, 1.04, 17.22], [-3.61, 2.09, 17.67], [-1.81, 1.04, 19.41], [-3.61, 2.09, 19.85], [-3.61, -0.0, 21.75], [-3.61, 2.09, 23.64], [-1.81, 1.04, 24.09], [-3.62, 2.07, 25.83], [-1.8, 1.06, 26.26], [-3.59, 0.02, 28.28], [-1.8, 0.94, 30.1], [-3.36, 2.34, 30.69], [-3.61, 4.18, 6.5], [-5.42, 5.22, 7.04], [-5.42, 3.13, 8.91], [-5.42, 5.21, 10.81], [-3.61, 4.17, 11.24], [-5.42, 5.21, 12.99], [-3.61, 4.17, 13.43], [-5.42, 3.13, 15.33], [-3.61, 4.17, 17.22], [-5.42, 5.21, 17.67], [-3.61, 4.17, 19.41], [-5.42, 5.21, 19.85], [-5.42, 3.13, 21.75], [-5.42, 5.21, 23.64], [-3.61, 4.17, 24.09], [-5.41, 5.22, 25.83], [-3.59, 4.16, 26.27], [-5.38, 3.18, 28.17], [-3.79, 4.31, 30.17], [-5.78, 5.23, 30.66], [-7.22, 4.18, 6.5], [-7.22, -4.16, 7.04], [-7.22, -6.25, 8.91], [-7.23, -4.17, 10.81], [-7.22, 4.17, 11.24], [-7.22, -4.17, 12.99], [-7.22, 4.17, 13.43], [0.0, 0.0, 15.33], [-7.22, 4.17, 17.22], [-7.22, -4.17, 17.67], [-7.22, 4.17, 19.41], [-7.22, -4.17, 19.85], [0.0, 0.0, 21.75], [-7.22, -4.17, 23.64], [-7.22, 4.17, 24.09], [-7.21, -4.17, 25.82], [-7.22, 4.18, 26.22], [-1.88, 9.31, 28.08], [-7.37, 4.15, 29.8], [-7.32, -4.21, 30.29], [-7.22, -2.08, 6.5], [-1.8, 5.22, 7.04], [-1.81, 3.13, 8.91], [-1.81, 5.21, 10.81], [-7.22, -2.09, 11.24], [-1.81, 5.21, 12.99], [-7.22, -2.09, 13.43], [-1.81, 3.13, 15.33], [-7.22, -2.09, 17.22], [-1.81, 5.21, 17.67], [-7.22, -2.09, 19.41], [-1.81, 5.21, 19.85], [-1.81, 3.13, 21.75], [-1.81, 5.21, 23.64], [-7.22, -2.09, 24.09], [-1.81, 5.23, 25.82], [-7.24, -2.09, 26.26], [-1.82, 3.15, 28.12], [-7.12, -2.09, 30.0], [-1.71, 4.98, 30.68], [-1.8, 7.31, 6.5], [-1.8, -1.04, 7.04], [-3.61, 6.26, 8.91], [-1.81, -1.04, 10.81], [-1.81, 7.3, 11.24], [-1.81, -1.04, 12.99], [-1.81, 7.3, 13.43], [-3.61, 6.26, 15.33], [-1.81, 7.3, 17.22], [-1.81, -1.04, 17.67], [-1.81, 7.3, 19.41], [-1.81, -1.04, 19.85], [-3.61, 6.26, 21.75], [-1.81, -1.04, 23.64], [-1.81, 7.3, 24.09], [-1.83, -1.05, 25.84], [-1.81, 7.3, 26.23], [-3.65, 6.2, 28.26], [-1.75, 7.14, 29.93], [-1.67, -1.26, 30.6], [-3.83, 1.6, 43.76], [-6.51, 1.01, 43.9], [-2.05, 6.89, 43.9], [-5.63, 0.04, 41.55], [-7.41, 2.1, 41.62], [-1.14, 5.8, 41.61], [-7.89, 0.83, 39.37], [-3.39, 6.55, 39.37], [-5.16, 1.36, 39.37], [-6.08, 2.38, 37.13], [-6.96, -0.2, 37.13], [-1.58, 8.12, 37.14], [-3.84, 1.63, 34.91], [-6.58, 1.08, 34.83], [-2.0, 6.87, 34.9], [-3.01, 8.0, 32.57], [-7.53, 2.23, 32.28], [-1.17, 5.91, 32.51], [-8.34, 3.17, 43.76], [-2.0, -0.55, 43.9], [-4.76, -0.93, 43.9], [-2.92, 7.86, 41.55], [-2.9, 0.54, 41.62], [-3.85, -2.02, 41.61], [-3.37, -0.74, 39.37], [-6.1, -1.27, 39.37], [-0.64, -0.2, 39.37], [-1.56, 0.84, 37.15], [-2.45, -1.76, 37.17], [-4.29, 0.32, 37.17], [-8.32, 3.17, 34.92], [-2.0, -0.42, 34.91], [-4.75, -0.97, 34.99], [-5.62, -0.21, 32.59], [-2.94, 0.64, 32.76], [-3.77, -2.04, 32.96], [-7.44, -1.52, 43.76], [-2.9, 4.14, 43.9], [-5.66, 3.76, 43.9], [-2.02, 3.17, 41.55], [-3.8, 5.23, 41.62], [-4.75, 2.67, 41.61], [-4.27, 3.96, 39.37], [-7.0, 3.42, 39.37], [-1.54, 4.49, 39.37], [-2.47, 5.52, 37.11], [-3.33, 2.91, 37.15], [-5.2, 4.96, 37.17], [-7.46, -1.49, 34.92], [-2.9, 4.16, 34.89], [-5.6, 3.67, 34.91], [-6.34, 4.83, 32.6], [-3.71, 5.34, 32.83], [-4.95, 2.42, 32.6], [-4.73, 6.3, 43.76], [-5.61, -3.68, 43.9], [-1.14, 2.2, 43.9], [-6.53, 4.74, 41.55], [-6.51, -2.59, 41.62], [-0.24, 1.11, 41.61], [-6.98, -3.86, 39.37], [-2.49, 1.85, 39.37], [-4.25, -3.33, 39.37], [-5.18, -2.31, 37.15], [-6.07, -4.92, 37.15], [-0.68, 3.42, 37.12], [-4.69, 6.28, 35.03], [-5.63, -3.64, 34.94], [-1.07, 2.13, 34.85], [-2.05, 3.22, 32.47], [-6.61, -2.64, 32.79], [-7.27, -5.02, 32.42]], "relaxed_positions_A": [[-3.61, -2.08, 6.5], [-5.42, -1.04, 7.04], [-5.42, -3.13, 8.91], [-5.42, -1.04, 10.81], [-3.61, -2.09, 11.24], [-5.42, -1.04, 12.99], [-3.61, -2.09, 13.43], [-5.42, -3.13, 15.33], [-3.61, -2.09, 17.22], [-5.42, -1.04, 17.67], [-3.61, -2.09, 19.41], [-5.42, -1.04, 19.85], [-5.42, -3.13, 21.75], [-5.42, -1.04, 23.64], [-3.61, -2.09, 24.09], [-5.41, -1.04, 25.83], [-3.62, -2.09, 26.26], [-5.37, -3.08, 28.16], [-3.66, -2.05, 30.19], [-5.41, -0.78, 30.62], [-5.42, 1.05, 6.5], [-7.22, 2.09, 7.04], [-7.22, 0.0, 8.91], [-7.23, 2.09, 10.81], [-5.42, 1.04, 11.24], [-7.22, 2.09, 12.99], [-5.42, 1.04, 13.43], [-7.22, 0.0, 15.33], [-5.42, 1.04, 17.22], [-7.22, 2.09, 17.67], [-5.42, 1.04, 19.41], [-7.22, 2.09, 19.85], [-7.22, 0.0, 21.75], [-7.22, 2.09, 23.64], [-5.42, 1.04, 24.09], [-7.21, 2.09, 25.83], [-5.42, 1.04, 26.25], [-7.19, -0.02, 28.15], [-5.27, 1.22, 30.01], [-7.28, 2.04, 30.4], [-1.8, 1.05, 6.5], [-3.61, 2.09, 7.04], [-3.61, 0.0, 8.91], [-3.61, 2.09, 10.81], [-1.81, 1.04, 11.24], [-3.61, 2.09, 12.99], [-1.81, 1.04, 13.43], [-3.61, 0.0, 15.33], [-1.81, 1.04, 17.22], [-3.61, 2.09, 17.67], [-1.81, 1.04, 19.41], [-3.61, 2.09, 19.85], [-3.61, 0.0, 21.75], [-3.61, 2.09, 23.64], [-1.81, 1.04, 24.09], [-3.62, 2.07, 25.83], [-1.8, 1.06, 26.28], [-3.57, 0.02, 28.29], [-1.76, 0.96, 30.14], [-3.34, 2.32, 30.71], [-3.61, 4.18, 6.5], [-5.42, 5.22, 7.04], [-5.42, 3.13, 8.91], [-5.42, 5.21, 10.81], [-3.61, 4.17, 11.24], [-5.42, 5.21, 12.99], [-3.61, 4.17, 13.43], [-5.42, 3.13, 15.33], [-3.61, 4.17, 17.22], [-5.42, 5.21, 17.67], [-3.61, 4.17, 19.41], [-5.42, 5.21, 19.85], [-5.42, 3.13, 21.75], [-5.42, 5.21, 23.64], [-3.61, 4.17, 24.09], [-5.41, 5.21, 25.83], [-3.59, 4.16, 26.27], [-5.38, 3.18, 28.21], [-3.77, 4.29, 30.18], [-5.74, 5.24, 30.68], [-7.22, 4.18, 6.5], [-7.22, -4.16, 7.04], [-7.22, -6.25, 8.91], [-7.23, -4.17, 10.81], [-7.22, 4.17, 11.24], [-7.22, -4.17, 12.99], [-7.22, 4.17, 13.43], [0.0, 0.0, 15.33], [-7.22, 4.17, 17.22], [-7.22, -4.17, 17.67], [-7.22, 4.17, 19.41], [-7.22, -4.17, 19.85], [0.0, 0.0, 21.75], [-7.22, -4.17, 23.64], [-7.22, 4.17, 24.09], [-7.21, -4.18, 25.83], [-7.22, 4.18, 26.24], [-1.86, 9.31, 28.12], [-7.36, 4.16, 29.88], [-7.31, -4.14, 30.25], [-7.22, -2.08, 6.5], [-1.8, 5.22, 7.04], [-1.81, 3.13, 8.91], [-1.81, 5.21, 10.81], [-7.22, -2.09, 11.24], [-1.81, 5.21, 12.99], [-7.22, -2.09, 13.43], [-1.81, 3.13, 15.33], [-7.22, -2.09, 17.22], [-1.81, 5.21, 17.67], [-7.22, -2.09, 19.41], [-1.81, 5.21, 19.85], [-1.81, 3.13, 21.75], [-1.81, 5.21, 23.64], [-7.22, -2.09, 24.09], [-1.81, 5.23, 25.82], [-7.24, -2.08, 26.27], [-1.83, 3.16, 28.11], [-7.13, -2.08, 29.99], [-1.72, 5.0, 30.72], [-1.8, 7.31, 6.5], [-1.8, -1.04, 7.04], [-3.61, 6.26, 8.91], [-1.81, -1.04, 10.81], [-1.81, 7.3, 11.24], [-1.81, -1.04, 12.99], [-1.81, 7.3, 13.43], [-3.61, 6.26, 15.33], [-1.81, 7.3, 17.22], [-1.81, -1.04, 17.67], [-1.81, 7.3, 19.41], [-1.81, -1.04, 19.85], [-3.61, 6.26, 21.75], [-1.81, -1.04, 23.64], [-1.81, 7.3, 24.09], [-1.82, -1.05, 25.84], [-1.8, 7.3, 26.24], [-3.66, 6.21, 28.25], [-1.76, 7.13, 29.92], [-1.68, -1.26, 30.64], [-3.86, 1.58, 43.84], [-6.55, 0.99, 43.98], [-2.08, 6.87, 43.98], [-5.66, 0.02, 41.63], [-7.44, 2.08, 41.7], [-1.17, 5.78, 41.7], [-7.92, 0.8, 39.45], [-3.42, 6.52, 39.45], [-5.19, 1.34, 39.45], [-6.12, 2.36, 37.2], [-7.0, -0.22, 37.21], [-1.61, 8.1, 37.22], [-3.85, 1.61, 35.01], [-6.55, 1.03, 34.9], [-2.03, 6.84, 34.95], [-3.1, 7.93, 32.58], [-7.44, 2.17, 32.34], [-1.17, 5.87, 32.55], [-8.37, 3.15, 43.84], [-2.03, -0.57, 43.98], [-4.79, -0.95, 43.98], [-2.95, 7.84, 41.63], [-2.93, 0.52, 41.7], [-3.88, -2.04, 41.7], [-3.4, -0.76, 39.45], [-6.13, -1.3, 39.45], [-0.67, -0.22, 39.45], [-1.59, 0.81, 37.22], [-2.47, -1.79, 37.27], [-4.32, 0.29, 37.25], [-8.34, 3.12, 34.99], [-2.03, -0.47, 34.99], [-4.76, -1.01, 35.03], [-5.6, -0.25, 32.6], [-2.93, 0.61, 32.84], [-3.82, -2.1, 32.98], [-7.47, -1.55, 43.84], [-2.94, 4.12, 43.98], [-5.69, 3.74, 43.98], [-2.05, 3.15, 41.63], [-3.83, 5.21, 41.7], [-4.78, 2.65, 41.7], [-4.31, 3.93, 39.45], [-7.04, 3.39, 39.45], [-1.58, 4.47, 39.45], [-2.5, 5.5, 37.18], [-3.37, 2.89, 37.25], [-5.24, 4.94, 37.26], [-7.46, -1.53, 34.99], [-2.94, 4.16, 34.97], [-5.65, 3.64, 34.97], [-6.36, 4.81, 32.65], [-3.73, 5.31, 32.89], [-4.88, 2.46, 32.69], [-4.76, 6.27, 43.84], [-5.64, -3.7, 43.98], [-1.18, 2.18, 43.98], [-6.57, 4.71, 41.63], [-6.54, -2.61, 41.7], [-0.27, 1.09, 41.7], [-7.02, -3.89, 39.45], [-2.52, 1.83, 39.45], [-4.29, -3.35, 39.45], [-5.21, -2.33, 37.22], [-6.1, -4.93, 37.22], [-0.7, 3.4, 37.21], [-4.74, 6.25, 35.1], [-5.67, -3.64, 34.99], [-1.11, 2.1, 34.9], [-2.1, 3.2, 32.46], [-6.66, -2.68, 32.77], [-7.28, -5.17, 32.62]], "largest_force_eV_per_A": 0.061}, "notes_on_the_results": {"warnings": ["The Fermi level has reached r²SCAN's own conduction band, whose carriers hold it back, so the barriers are less sure. The edges are read just behind the relaxed atoms.", "A negative barrier's size isn't reliable, since the edges were corrected after the charge had settled, and the k-mesh misses the band's extremum. It means that there is little or no barrier, and that the other is about the gap."]}, "run_times": ["structure search with the learned potential PET-MAD and D3 (212 atoms): 398 s on 16 vCPUs (AMD EPYC).", "r²SCAN+rVV10 potentials and edges of a bulk crystal in our DFT code (10 atoms): 8 s on 16 vCPUs (AMD EPYC).", "HSE06 band edges of a bulk crystal in our DFT code (10 atoms): 9 s on 16 vCPUs (AMD EPYC).", "r²SCAN+rVV10 relaxation of a slab in our DFT code, 3 runs (72 to 212 atoms): 127 to 973 s each on 16 vCPUs (AMD EPYC).", "r²SCAN+rVV10 single point of a slab in our DFT code (212 atoms): 292 s on 60 vCPUs (AMD EPYC).", "r²SCAN+rVV10 single point of a slab in our DFT code, 2 runs (72 to 140 atoms): 98 to 256 s each on 16 vCPUs (AMD EPYC)."]}